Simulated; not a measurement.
{"series": "added HX (1.5 per nm², or 2/3 for each (1×1) cell of the unreconstructed face), on bare monoclinic ZrO₂(-111)", "what_changes": "the halogen X", "about": "These values are gathered from the members' own records, and the series may have further members that aren't given here. A pair of members is compared in the methods that have both. The methods disagree on it if two put it in opposite orders, each by more than any stated margin, and it's otherwise too close to tell if one is within that margin. Signs are counted likewise. A percentage is null where the mean size is within the margin. Agreement between methods doesn't show that they're right.", "quantities": [{"quantity": "the mean energy of HX(g) → HX(surface, split or whole), in eV", "methods_and_checks": ["r²SCAN+rVV10, on the lowest structures that a search on learned potentials and DFT's relaxations found. A mean or a change counts from the starting surface. RPBE, rev-vdW-DF2 and HSE06 are single points on the r²SCAN+rVV10 structures and lattice, and of those only rev-vdW-DF2 has dispersion. The cell keeps the untreated lattice, so a modified layer can be strained. Energies have no zero-point, thermal or spin–orbit terms, and none is a barrier. These values haven't been checked against measurements."], "members": [{"member": "F", "note": "The added atoms lie on the surface, and break none of its back bonds. Still whole: 0 of the 2 HF.", "r²SCAN+rVV10": -2.14, "RPBE": -1.31, "rev-vdW-DF2": -1.87, "HSE06": -1.75}, {"member": "Cl", "note": "The added atoms lie on the surface, and break none of its back bonds. Still whole: 0 of the 2 HCl.", "r²SCAN+rVV10": -2.16, "RPBE": -1.17, "rev-vdW-DF2": -1.88, "HSE06": -1.78}, {"member": "Br", "note": "The added atoms lie on the surface, and break none of its back bonds. Still whole: 0 of the 2 HBr.", "r²SCAN+rVV10": -2.25, "RPBE": -1.22, "rev-vdW-DF2": -1.95, "HSE06": -1.87}], "agreement": {"margin": 0.03, "all methods": {"on_each_member's_sign": {"agree": 3, "disagree": 0}, "on_each_pair's_order": {"agree": 1, "disagree": 1, "too_close_to_tell": 1}}, "RPBE against r²SCAN+rVV10": {"on_each_member's_sign": {"agree": 3, "disagree": 0}, "on_each_pair's_order": {"agree": 1, "disagree": 1, "too_close_to_tell": 1}, "mean_difference": 0.95, "mean_absolute_difference_as_percent_of_the_mean_size": 43.5, "mean_absolute_difference_in_changes_between_members_as_percent_of_their_mean_size": 181.8}, "rev-vdW-DF2 against r²SCAN+rVV10": {"on_each_member's_sign": {"agree": 3, "disagree": 0}, "on_each_pair's_order": {"agree": 2, "disagree": 0, "too_close_to_tell": 1}, "mean_difference": 0.283, "mean_absolute_difference_as_percent_of_the_mean_size": 13.0, "mean_absolute_difference_in_changes_between_members_as_percent_of_their_mean_size": 27.3}, "HSE06 against r²SCAN+rVV10": {"on_each_member's_sign": {"agree": 3, "disagree": 0}, "on_each_pair's_order": {"agree": 2, "disagree": 0, "too_close_to_tell": 1}, "mean_difference": 0.383, "mean_absolute_difference_as_percent_of_the_mean_size": 17.6, "mean_absolute_difference_in_changes_between_members_as_percent_of_their_mean_size": 9.1}}}, {"quantity": "the rise of the vacuum level over the slab's inside, in eV", "methods_and_checks": ["r²SCAN+rVV10, on the lowest structures that a search on learned potentials and DFT's relaxations found. A mean or a change counts from the starting surface. RPBE, rev-vdW-DF2 and HSE06 are single points on the r²SCAN+rVV10 structures and lattice, and of those only rev-vdW-DF2 has dispersion. The cell keeps the untreated lattice, so a modified layer can be strained. Energies have no zero-point, thermal or spin–orbit terms, and none is a barrier. These values haven't been checked against measurements."], "members": [{"member": "F", "r²SCAN+rVV10": -0.23, "RPBE": -0.19, "rev-vdW-DF2": -0.22, "HSE06": -0.23}, {"member": "Cl", "r²SCAN+rVV10": 0.17, "RPBE": 0.21, "rev-vdW-DF2": 0.15, "HSE06": 0.17}, {"member": "Br", "r²SCAN+rVV10": 0.31, "RPBE": 0.34, "rev-vdW-DF2": 0.27, "HSE06": 0.31}], "agreement": {"margin": 0.03, "all methods": {"on_each_member's_sign": {"agree": 3, "disagree": 0}, "on_each_pair's_order": {"agree": 3, "disagree": 0}}, "RPBE against r²SCAN+rVV10": {"on_each_member's_sign": {"agree": 3, "disagree": 0}, "on_each_pair's_order": {"agree": 3, "disagree": 0}, "mean_difference": 0.0367, "mean_absolute_difference_as_percent_of_the_mean_size": 15.5, "mean_absolute_difference_in_changes_between_members_as_percent_of_their_mean_size": 1.9}, "rev-vdW-DF2 against r²SCAN+rVV10": {"on_each_member's_sign": {"agree": 3, "disagree": 0}, "on_each_pair's_order": {"agree": 3, "disagree": 0}, "mean_difference": -0.0167, "mean_absolute_difference_as_percent_of_the_mean_size": 9.9, "mean_absolute_difference_in_changes_between_members_as_percent_of_their_mean_size": 9.3}, "HSE06 against r²SCAN+rVV10": {"on_each_member's_sign": {"agree": 3, "disagree": 0}, "on_each_pair's_order": {"agree": 3, "disagree": 0}, "mean_difference": 0.0, "mean_absolute_difference_as_percent_of_the_mean_size": 0.0, "mean_absolute_difference_in_changes_between_members_as_percent_of_their_mean_size": 0.0}}}, {"quantity": "the energy to take off H₂O(g), in eV", "methods_and_checks": ["r²SCAN+rVV10. Each value is one local removal from the lowest structure that a search found, with ligands from within 5 Å. What stays behind was only relaxed, so a value is an upper bound, and can jump by several eV between members with the atom that was within reach and how well its hole heals. All the methods share those structures, so their agreement doesn't make such a jump a trend in etching. None has been checked against a measurement. RPBE, rev-vdW-DF2 and HSE06 are single points on the r²SCAN+rVV10 structures and lattice, and of those only rev-vdW-DF2 has dispersion. The cell keeps the untreated lattice, so a modified layer can be strained. Energies have no zero-point, thermal or spin–orbit terms, and none is a barrier."], "members": [{"member": "F", "note": "Bonds cut: 3 Zr–O and 2 O–H. It had none of its 2 ligands, and took 2 from other atoms. With the rest in its lowest known form it would be 1.61 eV in r²SCAN+rVV10.", "r²SCAN+rVV10": 2.16, "RPBE": 1.21, "rev-vdW-DF2": 1.93, "HSE06": 1.76}, {"member": "Cl", "note": "Bonds cut: 3 Zr–O and 2 O–H. It had none of its 2 ligands, and took 2 from other atoms. With the rest in its lowest known form it would be 1.87 eV in r²SCAN+rVV10.", "r²SCAN+rVV10": 2.71, "RPBE": 1.67, "rev-vdW-DF2": 2.42, "HSE06": 2.31}, {"member": "Br", "note": "Bonds cut: 3 Zr–O and 2 O–H. It had none of its 2 ligands, and took 2 from other atoms. With the rest in its lowest known form it would be 1.96 eV in r²SCAN+rVV10.", "r²SCAN+rVV10": 2.79, "RPBE": 1.74, "rev-vdW-DF2": 2.49, "HSE06": 2.4}], "agreement": {"margin": 0.03, "all methods": {"on_each_member's_sign": {"agree": 3, "disagree": 0}, "on_each_pair's_order": {"agree": 3, "disagree": 0}}, "RPBE against r²SCAN+rVV10": {"on_each_member's_sign": {"agree": 3, "disagree": 0}, "on_each_pair's_order": {"agree": 3, "disagree": 0}, "mean_difference": -1.01, "mean_absolute_difference_as_percent_of_the_mean_size": 39.7, "mean_absolute_difference_in_changes_between_members_as_percent_of_their_mean_size": 15.9}, "rev-vdW-DF2 against r²SCAN+rVV10": {"on_each_member's_sign": {"agree": 3, "disagree": 0}, "on_each_pair's_order": {"agree": 3, "disagree": 0}, "mean_difference": -0.273, "mean_absolute_difference_as_percent_of_the_mean_size": 10.7, "mean_absolute_difference_in_changes_between_members_as_percent_of_their_mean_size": 11.1}, "HSE06 against r²SCAN+rVV10": {"on_each_member's_sign": {"agree": 3, "disagree": 0}, "on_each_pair's_order": {"agree": 3, "disagree": 0}, "mean_difference": -0.397, "mean_absolute_difference_as_percent_of_the_mean_size": 15.5, "mean_absolute_difference_in_changes_between_members_as_percent_of_their_mean_size": 1.6}}}]}